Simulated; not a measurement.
{"material": "amorphous Si₇₇La₂₃ oxynitride with 23% N", "family": "silicate, aluminate and oxynitride glasses", "design": {"Al": 0, "Mg": 0, "Sr": 0, "La": 23, "Y": 0, "Sc": 0, "Ta": 0, "Ti": 0, "nitrogen": 23}, "nominal_atomic_percent": {"Si": 28.62, "La": 8.55, "O": 48.38, "N": 14.45}, "method": "One small cell of this glass, which a learned potential quenched from the melt. r²SCAN in the DFT code relaxed the atoms without spin, in a cell whose volume the potential had set, and HSE06 was run on the result. A gap lies between a cell's highest filled and lowest empty levels at Γ, so tail and defect states count. The formation energy is from the elements' crystals and O₂ and N₂ molecules, with no correction. The quench is many orders of magnitude faster than any real melt's, and the glass has no hydrogen or pores, so a deposited film may be denser or lighter. This composition may crystallise, unmix or lose nitrogen when it is really melted.", "check_against_measurements": "None of these values has been checked against measurements.", "atoms_in_the_cell": {"La": 7, "N": 11, "O": 38, "Si": 22}, "shows_crystalline_order": false, "formation_energy_ev_per_atom": -2.643, "r2scan_gap_ev": 3.188, "hse06_gap_ev": 4.486, "relaxation": {"converged": true, "steps": 9, "energy_change_ev": -0.178, "largest_force_left_ev_per_angstrom": 0.044}, "structure_from_the_learned_potential": {"cubic_cell_side_angstrom": 10.283, "positions_angstrom": {"La": [[7.457, 6.644, 4.046], [9.4, 2.795, 9.643], [5.396, 9.151, 6.46], [2.6, 3.014, 1.896], [0.863, 4.824, 5.699], [8.817, 3.412, 2.797], [7.641, 5.863, 8.141]], "N": [[5.975, 7.003, 2.232], [7.424, 0.263, 0.547], [5.016, 1.61, 1.721], [4.651, 4.329, 8.524], [1.557, 8.711, 3.031], [7.048, 2.579, 5.389], [8.414, 5.942, 1.71], [9.73, 2.684, 5.563], [3.056, 1.845, 9.065], [1.069, 0.454, 8.827], [7.968, 1.189, 3.156]], "O": [[1.791, 1.487, 6.302], [5.682, 0.518, 4.408], [6.767, 4.477, 3.557], [7.823, 10.243, 5.702], [2.937, 4.774, 6.328], [6.081, 5.651, 10.174], [3.612, 6.69, 9.509], [0.413, 0.456, 4.245], [9.362, 9.376, 2.215], [5.52, 4.727, 5.856], [3.609, 8.101, 7.265], [4.496, 2.53, 6.951], [6.681, 9.44, 8.346], [8.067, 3.463, 7.81], [0.87, 6.671, 1.294], [0.168, 4.162, 1.176], [9.203, 9.19, 9.358], [3.738, 4.526, 0.779], [5.74, 1.859, 9.407], [1.431, 2.953, 3.992], [5.176, 7.768, 4.522], [0.838, 3.181, 8.088], [10.018, 9.234, 6.934], [9.422, 5.542, 9.536], [3.204, 0.757, 3.474], [4.1, 8.943, 2.266], [4.639, 2.887, 4.041], [1.318, 8.035, 8.702], [3.23, 6.619, 2.859], [3.395, 9.325, 9.555], [7.346, 7.736, 10.171], [9.424, 8.446, 4.568], [7.739, 7.738, 6.416], [2.294, 0.415, 1.141], [9.793, 1.541, 1.313], [7.432, 2.897, 0.842], [8.509, 5.01, 5.874], [0.806, 6.138, 3.86]], "Si": [[8.76, 8.932, 5.997], [1.622, 6.977, 2.743], [2.529, 0.376, 9.793], [0.255, 9.269, 8.48], [2.767, 9.801, 2.473], [4.455, 5.337, 9.89], [4.752, 1.368, 3.329], [8.362, 3.36, 6.205], [7.576, 9.285, 9.659], [1.681, 1.834, 7.908], [6.331, 1.677, 0.67], [5.947, 3.663, 4.662], [4.611, 7.547, 2.985], [7.259, 1.069, 4.614], [2.976, 7.962, 8.722], [4.549, 2.576, 8.618], [6.965, 6.571, 1.005], [9.879, 5.702, 0.839], [0.059, 9.345, 3.512], [8.628, 0.492, 1.778], [0.776, 1.839, 5.021], [4.313, 4.203, 6.852]]}}, "structure_relaxed_by_dft": {"cubic_cell_side_angstrom": 10.283, "positions_angstrom": {"La": [[7.453, 6.727, 4.001], [9.339, 2.825, 9.627], [5.388, 9.208, 6.448], [2.411, 3.019, 1.869], [0.891, 4.889, 5.685], [8.699, 3.463, 2.793], [7.635, 5.889, 8.1]], "N": [[5.973, 7.081, 2.199], [7.512, 0.282, 0.505], [5.066, 1.572, 1.732], [4.576, 4.228, 8.59], [1.574, 8.725, 3.059], [7.12, 2.644, 5.28], [8.387, 5.99, 1.652], [9.793, 2.749, 5.633], [3.089, 1.715, 9.056], [1.075, 0.354, 8.857], [8.002, 1.173, 3.131]], "O": [[1.79, 1.438, 6.348], [5.691, 0.544, 4.407], [6.664, 4.589, 3.564], [7.829, 0.009, 5.701], [2.935, 4.687, 6.398], [6.041, 5.62, 10.178], [3.549, 6.589, 9.562], [0.426, 0.509, 4.245], [9.451, 9.416, 2.175], [5.503, 4.698, 5.928], [3.736, 8.012, 7.338], [4.543, 2.448, 6.988], [6.721, 9.504, 8.313], [8.009, 3.549, 7.768], [0.861, 6.716, 1.253], [0.133, 4.211, 1.169], [9.219, 9.036, 9.348], [3.71, 4.457, 0.847], [5.784, 1.803, 9.407], [1.473, 2.977, 4.05], [5.159, 7.787, 4.509], [0.867, 3.1, 8.204], [10.006, 9.243, 6.933], [9.438, 5.588, 9.483], [3.203, 0.788, 3.497], [4.115, 8.989, 2.281], [4.642, 2.896, 4.068], [1.341, 7.945, 8.593], [3.223, 6.65, 2.818], [3.354, 9.208, 9.64], [7.259, 7.737, 10.102], [9.422, 8.509, 4.551], [7.721, 7.782, 6.362], [2.285, 0.42, 1.167], [9.838, 1.617, 1.329], [7.401, 2.916, 0.854], [8.524, 5.058, 5.821], [0.791, 6.138, 3.792]], "Si": [[8.75, 8.975, 5.982], [1.619, 6.996, 2.704], [2.526, 0.288, 9.827], [0.269, 9.185, 8.468], [2.777, 9.823, 2.502], [4.419, 5.258, 9.944], [4.75, 1.4, 3.328], [8.384, 3.42, 6.179], [7.597, 9.28, 9.632], [1.679, 1.752, 7.955], [6.355, 1.656, 0.674], [5.923, 3.713, 4.669], [4.605, 7.578, 2.968], [7.271, 1.084, 4.579], [3.0, 7.874, 8.746], [4.563, 2.487, 8.653], [6.925, 6.591, 0.967], [9.86, 5.748, 0.806], [0.081, 9.394, 3.516], [8.7, 0.521, 1.756], [0.805, 1.867, 5.071], [4.307, 4.117, 6.903]]}}, "run_times": ["a learned potential's quench at 7 K/ps in LAMMPS, 4 melts to a run, 4 runs (401 atoms): 3,558 to 3,766 s each on 4 vCPUs (AMD EPYC).", "a learned potential's quench of 6 small cells in LAMMPS (78 atoms): 194 s on 4 vCPUs (AMD EPYC).", "r²SCAN relaxation, 6 runs (78 to 81 atoms): 38 to 100 s each on 16 vCPUs (Intel Xeon).", "r²SCAN single point, 6 runs (78 to 81 atoms): 7 to 17 s each on 16 vCPUs (Intel Xeon).", "HSE06 single point, 6 runs (78 to 81 atoms): 18 to 33 s each on 16 vCPUs (Intel Xeon)."]}